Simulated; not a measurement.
{"formula": "Ti5InBi2", "space_group": "I4/mcm", "property": "Bader charges", "method": {"name": "r²SCAN, with Bader's analysis of the density", "program": "our DFT code", "known_error": "In our tests on over 100 crystals, our DFT code's and VASP's mean charges of an element differed by 0.01 e in the median, and by about 0.3 e at most, in perchlorates, where our DFT code's match a calculation with all the electrons."}, "notes": ["Sites are numbered by element in the order of the structure's list, and are given only where an element's atoms differ by 0.05 e or more.", "A Bader charge is not an oxidation state: in a salt it's usually smaller, and in an alloy it also counts how the atoms share the space.", "Our own script averages the atoms' charges, and gives any maximum of the density on a bond between two like atoms of a non-metal or metalloid to those atoms.", "Electrons between the atoms, as in an electride, count as an atom's unless the density has a maximum there.", "The values leave out spin–orbit coupling."], "values": {"mean_charges_e": {"Ti": 0.88, "In": -1.3, "Bi": -1.56}, "charges_of_unlike_sites_e": {"Ti1": 0.77, "Ti2": 0.91}, "mean_basin_volumes_Å3": {"Ti": 13.8, "In": 25.8, "Bi": 30.4}}, "structure": {"cell": {"a": 10.713, "c": 5.429}, "sites": [["Ti", "4b", 0, 0.5, 0.25], ["Ti", "16k", 0.0761, 0.2279, 0], ["In", "4a", 0, 0, 0.25], ["Bi", "8h", 0.1648, 0.6648, 0]], "relaxed_in": "r²SCAN", "starting_structure": "a guess, made by putting other elements into another crystal's structure, and relaxing or resizing it with learned potentials"}, "ground_state": {"method": "r²SCAN", "program": "our DFT code", "energy_above_hull_meV_per_atom": 24, "magnetic_order": "none"}, "run_times": {"this_property": ["Our DFT code, r²SCAN single point with Bader charges (16 atoms, 320 k-points): 54 s on 4 vCPUs (AMD EPYC)."]}}